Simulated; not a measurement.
{"film": "amorphous In–Ga–Zn oxide (In:Ga:Zn = 2:1:3)", "defect": "a doubly ionised oxygen vacancy", "series": "Oxygen vacancies in whole cells of amorphous In–Ga–Zn oxides, from film to film", "method": "Plane-wave PAW DFT in our DFT code, at the one k-point (¼, ¼, ¼) and at the film's own fixed lattice. r²SCAN found the structures, with the middle of a smooth cutoff at 330 eV in the searches and then at 540 eV. HSE06, DD-PBE0 and HISS are single points at those structures, at 510 eV. DD-PBE0 has 1/ε∞ = 0.26 of exact exchange, by the film's calculated ε∞, and HISS is a double range-separated hybrid. An even number of electrons was relaxed without spin, and then tested for a lower magnetic state in r²SCAN, but not in the hybrids. \"HSE06, relaxed\" has each structure converged again in HSE06. The search alone was at the k-point (½, ½, ½). A site is named by the metals about its O in the perfect film. A vacancy's site is the O's place that is left over when all O are matched to those by the least movement. The vacancy was relaxed at every O, and again with each near O halfway into it. Further starts came from a learned potential, which relaxed nine hard shakes at every O, and annealed the 16 lowest sites for 16 ps at up to 900 K. The neutral vacancy was relaxed at every O and about the lowest ionised forms, with metals drawn together, but had no anneal of its own, which may raise the level. A neutral form counts only if it keeps its electrons, though one that gives them to the conduction band may lie lower. A minimum or a hop wasn't kept if its atoms that move over 0.5 Å (16 or more, for a neutral form) form a chain across the cell, and so join their own images. A glass can relax for good when it's disturbed. So at low or limiting minima the defect was undone and the film relaxed, and any gain of over 0.05 eV was added back there, and at each minimum that is nearer to that film than to the first. That test can miss a gain, so a low site may still owe some of its depth to one. It can also find a gain that a form hadn't taken, which puts that form too high. A vacancy's O was put back in its own place and in other holes, 24 of them for the lowest sites. Hops between those minima were then tried in rounds, the likeliest to carry the flow first, by nudged elastic bands, and each saddle was converged and relaxed down both sides. It gets the lesser of their gains, and lies no lower than either. A converged elastic band also joins its own ends, at its top, and a low one that failed to was run longer, with twice the images. A band can step over a narrow saddle or a gain, or pass through a minimum or a hop that spans the cell, and so may join its ends too low. A minimum's chain across the cell was counted from the first film. But once the search had ended, up to two refused minima of charge +2 were tested further, if they lay over 0.05 eV under the lowest and had no chain as counted from a film that had relaxed for good. Each was kept if it stayed that low after more tests for a gain, and also after allowing for its change against plain vacancies in a cell four times as large. A gain that those tests found was also added back at any kept minimum that is nearer to its film than to every earlier one. The long-range barrier is the top of the lowest way that was found from a site to its own periodic image, over the cell's lowest site, without the zero-point energy. The diffusivity D is that of one defect in equilibrium on the whole periodic network, as the mean of three axes. The search aims at the lowest way in any direction, so D is often that of one channel, which repeats from cell to cell. Rates are from harmonic transition-state theory with quantum modes and no thermal expansion, times Skodje and Truhlar's tunnelling factor for a parabolic barrier. A prefactor is one saddle's rate divided by exp(−barrier/kT), so it includes the zero-point energy, which the barrier leaves out. Every method's rate has r²SCAN's prefactor, in which any other mode within 15 cm⁻¹ of zero counts as 15. The modes are the whole cell's, at the search's settings. A site's share of the time includes its vibrations' free energy, and a rate from the lowest site counts only for that site's share. Only the sites and saddles that matter most were converged at 540 eV, and have their own hybrids and modes. The rest keep the search's energies, moved as those moved on average, though a hybrid can reorder them by a few tenths of an eV. A linear fit of ours, of the hybrids' energies to interatomic distances, then picked any further minima of charge +2 that a hybrid might put under the lowest, and up to three of those were converged too. One was passed over if it lay in another relaxed film, or if its own or a neighbour's undoing showed a gain in r²SCAN, or by that fit one of over half its depth in a hybrid. No value is the fit's. It also picked saddles to converge, where their assumed heights made a hybrid's way across seem too low or too high. A step's free energy is never taken as lower than that of either end. Where unconverged minima more than halved D in that way, the weightiest were converged too. A missed hop would make D too low, and a missed deeper site too high. A real film also has rarer and deeper sites than one cell, and other defects that trap, so fewer defects should move more slowly there. A formation energy has the Fermi level at the same method's conduction edge, with the atoms at rest, counts O from ½O₂ and H from ½H₂, and has Kumagai and Oba's correction for a charge's images, as the mean over the cell's converged structures at that charge. The level is the Fermi level at which the lowest forms that were found at the two charges tie, wherever they lie in the cell. It's counted from that edge, so one in the gap is negative. D is the vacancy's, as the net flow of O that it carries, and not a tracer's. D at the edge is for the Fermi level at the conduction edge, if the ionised vacancy freely becomes the cell's lowest neutral one, which is assumed not to move. That one's hops would raise it, and a lower neutral form would lower it. It leaves out the charge +1, and the change in vibrations between those two. In, Ga and Zn count as bonded to O within 2.65, 2.35 and 2.5 Å, and to H within 2.45, 2.2 and 2.25. A bond to O is broken or made if it passes that by 0.15 Å on both sides.", "film's_making": "The film is modelled by 7 cubic, periodic and stoichiometric cells of 162 atoms, with no surface and no hydrogen of their own. A learned potential cooled each from a melt, at 10 K/ps from 1,900 to 700 K, at no pressure. 3 more of this film's cells were dropped for beginning to crystallise. r²SCAN relaxed the cells to zero pressure, though a cube keeps a shear stress of about 1 GPa, and aged them: it put a vacancy (neutral, and +2) or a proton at each O, or a hydride beside each metal atom, relaxed, undid that and relaxed again, and kept any form that was over 0.04 eV lower with no O–O or metal–metal bond. A wider search can still find lower ones. A sputtered or ALD film isn't made so, and its structure may differ.", "known_errors": "An ionised vacancy's change fills much of so small a cell, so one cell's figures are rough. In six cells of different compositions, r²SCAN's search went on with more starts at every O, about 65% more hops and a longer anneal at 1,000 K. That found a lower way across in three, by 0.10 to 0.32 eV, and moved the barrier by 0.13 eV (root mean square; 9%) and D at 300 °C by 0.9 of a decade. In 12 cells the lowest site and the two weightiest saddles were converged again in a cell eight times as large, in r²SCAN at the lower cutoff and with no new search. The heights of 19 saddles moved by 0.27 eV (root mean square; 19% of the mean barrier), and by up to 0.8, while 5 didn't converge. None of those cells was of lowered density. A minimum that is nearer to several relaxed films than to the first takes the greatest of their gains, which may be too much. At the search's own sites every method takes r²SCAN's gain, which the lowest has in about a third of the cells. Some of a site's depth in a hybrid may be a gain of the film's that r²SCAN lacks. The remaining tests were of single hops in such films. At the full cutoff and with opposite finite differences, 12 hops' r²SCAN prefactors moved by 0.08 of a decade (root mean square; 20%), but the harmonic approximation itself wasn't tested. At the same structures, 31 r²SCAN barriers differed in VASP by 0.05 eV (root mean square; 6%). Against the RPA at the same structures, 36 barriers of defects with H were on average 12% lower in r²SCAN, and 7 to 8% in HSE06 and DD-PBE0, while HISS's scattered by 12%. For 24 of bare vacancies, the root mean square difference was 5% in HSE06 and DD-PBE0, 10% in r²SCAN and 14% in HISS.", "lab_check": "We found no measured barrier or rate that is known to be this defect's, so these values are unchecked. Models of films' anneals and transistors' drift that were built on like calculations have missed their tests against measurements.", "cell": {"name": "cell 2", "atoms": "In24 Ga12 Zn36 O90", "side_Å": 12.63, "film's_density_g/cm³": 6.06, "defects_per_cm³": "5e+20"}, "search": "678 relaxations and 602 tried hops gave 516 minima and 278 saddles that were kept. Of those, 7 sites and 3 tops were converged at 540 eV and kept, which in r²SCAN at 300 °C have 89% of the defect's time and 93% of the resistance. The main ones are given.", "lowest_sites": [{"site": "O 95 (InZn3)", "film's_change": {"furthest_move": "Zn by 0.57 Å", "move_over_0.5_Å": "2 Zn", "bonds_broken": "1 Zn–O", "bonds_made": "2 Zn–O"}, "over_the_lowest_eV": {"r²SCAN": 0.0, "HSE06": 0.02, "DD-PBE0": 0.02, "HISS": 0.06, "HSE06, relaxed": 0.0}, "share_of_the_defect's_time_in_r²SCAN": {"100 °C": "46%", "400 °C": "26%"}, "notes": ["Converging it again in HSE06 moved an atom by 0.5 Å, to the same structure as another site, so the two count once in relaxed HSE06."]}, {"site": "O 95 (InZn3)", "film's_change": {"furthest_move": "O by 0.70 Å", "move_over_0.5_Å": "1 O and 3 Zn", "bonds_broken": "1 Zn–O", "bonds_made": "3 Zn–O"}, "over_the_lowest_eV": {"r²SCAN": 0.01, "HSE06": 0.0, "DD-PBE0": 0.0, "HISS": 0.0, "HSE06, relaxed": 0.0}, "share_of_the_defect's_time_in_r²SCAN": {"100 °C": "27%", "400 °C": "21%"}}], "lowest_way_across_in_r²SCAN": {"steps": 6, "sites": "O 117 (In2Ga), O 96 (InGaZn), O 95 (InZn3), O 117 (In2Ga)"}, "limiting_steps": [{"step": "O moves into the vacancy", "top": "a saddle", "sites": ["InZn3", "In2Ga"], "O_moves_Å": 2.04, "film's_change": {"furthest_move": "O by 2.45 Å", "move_over_0.5_Å": "8 O, 2 In and 2 Zn", "bonds_broken": "5 In–O, 2 Ga–O and 6 Zn–O", "bonds_made": "6 In–O and 5 Zn–O"}, "moving_O's_metals": "Zn at 1.93 Å (4 O), Zn at 1.98 Å (4 O), In at 2.07 Å (4 O)", "atoms_within_3.5_Å_of_the_moving_O_xyz": "O 0.00 0.00 0.00; Zn -0.76 -0.32 -1.75; Zn 1.44 1.32 0.33; In -1.32 -0.28 1.57; Zn 1.59 -2.36 0.46; O 0.27 2.94 0.51; O 0.16 -0.92 2.91; O 2.30 1.48 -1.40; O -2.39 -1.82 0.80; Zn -1.20 2.83 -0.87; Zn 2.32 -0.30 -2.23; O -1.86 1.49 -2.20; O 2.19 -1.98 -1.37; O 0.59 0.16 -3.23; O 2.87 -1.12 1.26; Ga 1.92 -0.51 2.74; O -1.61 1.50 2.60; O 2.15 1.28 2.37; O -1.01 -2.05 -2.57", "imaginary_wavenumber_cm⁻¹": 35, "over_the_lowest_site_eV": {"r²SCAN": 0.85, "HSE06": 0.94, "DD-PBE0": 0.95, "HISS": 1.03}, "prefactor_from_r²SCAN's_lowest_site_THz": {"100 °C": 430.0, "200 °C": 420.0, "300 °C": 420.0, "400 °C": 420.0}, "share_of_the_network's_resistance_in_r²SCAN": {"100 °C": "99%", "400 °C": "76%"}, "sets_the_barrier_in": ["r²SCAN", "HSE06", "DD-PBE0", "HISS", "HSE06, relaxed"], "notes": ["Here, a run in relaxed HSE06 failed."]}, {"step": "the film rearranges about the defect", "top": "a saddle", "sites": ["In2Ga"], "O_moves_Å": 0.84, "film's_change": {"furthest_move": "In by 1.09 Å", "move_over_0.5_Å": "2 In, 1 Zn and 5 O", "bonds_broken": "2 In–O and 2 Zn–O", "bonds_made": "3 In–O and 3 Zn–O"}, "moving_O's_metals": "Ga at 1.89 Å (4 O), Zn at 1.99 Å (4 O), Zn at 2.07 Å (5 O)", "atoms_within_3.5_Å_of_the_moving_O_xyz": "O 0.00 0.00 0.00; Ga -1.84 0.39 0.09; Zn 0.44 -1.37 -1.38; Zn 0.04 1.66 -1.23; Zn 2.50 0.35 0.21; O -1.49 2.21 0.29; O 0.81 0.12 -2.64; O -2.55 0.08 -1.59; In 0.89 -0.73 2.87; O -0.03 -2.36 2.05; O 2.65 -0.68 1.79; O 1.54 -2.89 -0.80; O -3.27 0.02 1.22", "imaginary_wavenumber_cm⁻¹": 36, "over_the_lowest_site_eV": {"r²SCAN": 0.62, "HSE06": 0.62, "DD-PBE0": 0.62, "HISS": 0.6}, "prefactor_from_r²SCAN's_lowest_site_THz": {"100 °C": 59.0, "200 °C": 65.0, "300 °C": 69.0, "400 °C": 71.0}, "share_of_the_network's_resistance_in_r²SCAN": {"100 °C": "1%", "400 °C": "11%"}, "notes": ["Here, a run in relaxed HSE06 failed."]}, {"step": "O moves into the vacancy", "top": "a saddle", "sites": ["InZn3", "InGaZn"], "O_moves_Å": 2.27, "film's_change": {"furthest_move": "O by 2.27 Å", "move_over_0.5_Å": "8 O and 2 Zn", "bonds_broken": "2 In–O and 8 Zn–O", "bonds_made": "2 In–O and 7 Zn–O"}, "moving_O's_metals": "Zn at 1.93 Å (4 O), Zn at 2.01 Å (4 O), In at 2.09 Å (4 O), Zn at 2.48 Å (5 O)", "atoms_within_3.5_Å_of_the_moving_O_xyz": "O 0.00 0.00 0.00; Zn -0.85 -0.19 -1.72; Zn 1.38 1.42 0.34; In -1.40 -0.19 1.54; Zn 1.33 -2.06 0.40; O 0.15 -1.03 2.65; O 0.13 2.97 0.49; O 2.24 1.60 -1.38; O 2.06 -1.84 -1.42; O -2.46 -1.73 0.78; Zn 2.30 -0.16 -2.23; O 0.51 0.32 -3.16; O 2.82 -1.04 1.21; Ga 1.89 -0.45 2.70; Zn -1.40 2.88 -0.91; O -1.07 -1.96 -2.51; O -2.08 1.52 -2.25; O 2.09 1.35 2.36; O -1.66 1.59 2.60", "imaginary_wavenumber_cm⁻¹": 70, "over_the_lowest_site_eV": {"r²SCAN": 1.08, "HSE06": 1.13, "DD-PBE0": 1.14, "HISS": 1.26, "HSE06, relaxed": 1.13}, "prefactor_from_r²SCAN's_lowest_site_THz": {"100 °C": 490.0, "200 °C": 470.0, "300 °C": 460.0, "400 °C": 450.0}, "share_of_the_network's_resistance_in_r²SCAN": {"100 °C": "0%", "400 °C": "0%"}}], "long-range_barrier_eV": {"r²SCAN": 0.85, "HSE06": 0.94, "DD-PBE0": 0.95, "HISS": 1.03, "HSE06, relaxed": 0.94}, "its_range_across_methods": {"eV": 0.18, "percent_of_their_mean": 19}, "that_barrier_plus_the_lowest_site's_formation_energy_eV": {"r²SCAN": 2.45, "HSE06": 2.7, "DD-PBE0": 3.41, "HISS": 3.8, "HSE06, relaxed": 2.76}, "plainly_relaxed_vacancies_over_the_lowest_site_in_r²SCAN_eV": {"least": 0.0, "median": 1.62}, "level_(+2/0)_between_the_lowest_forms,_from_the_conduction_edge_eV": {"r²SCAN": 0.61, "HSE06": 0.39, "DD-PBE0": 0.05, "HISS": 0.07, "HSE06, relaxed": 0.35}, "diffusivity": {"100 °C": {"log10_of_D_in_cm²/s": {"r²SCAN": -11.4, "HSE06": -12.7, "DD-PBE0": -12.7, "HISS": -13.6, "HSE06, relaxed": -12.4}, "range_in_decades": 2.2, "log10_of_D_at_the_edge": "the same"}, "200 °C": {"log10_of_D_in_cm²/s": {"r²SCAN": -9.1, "HSE06": -10.1, "DD-PBE0": -10.1, "HISS": -10.8, "HSE06, relaxed": -9.9}, "range_in_decades": 1.7, "log10_of_D_at_the_edge": "the same"}, "300 °C": {"log10_of_D_in_cm²/s": {"r²SCAN": -7.7, "HSE06": -8.4, "DD-PBE0": -8.4, "HISS": -9.0, "HSE06, relaxed": -8.2}, "range_in_decades": 1.3, "log10_of_D_at_the_edge": {"r²SCAN": -7.7, "HSE06": -8.4, "HISS": -9.0, "HSE06, relaxed": -8.2}}, "400 °C": {"log10_of_D_in_cm²/s": {"r²SCAN": -6.7, "HSE06": -7.3, "DD-PBE0": -7.3, "HISS": -7.7, "HSE06, relaxed": -7.1}, "range_in_decades": 1.0, "log10_of_D_at_the_edge": "the same"}}, "Arrhenius_fit_of_D": {"activation_energy_eV": {"r²SCAN": 0.79, "HSE06": 0.9, "DD-PBE0": 0.9, "HISS": 0.98, "HSE06, relaxed": 0.89}, "log10_of_D0_in_cm²/s": {"r²SCAN": -0.7, "HSE06": -0.5, "DD-PBE0": -0.5, "HISS": -0.3, "HSE06, relaxed": -0.5}}, "notes": ["The defect was undone at 39 minima of charge +2, and gains of up to 1.10 eV were added back at 92 of all 516. Without that, r²SCAN's barrier in the search would be 1.31 eV and not 0.86.", "In the search's r²SCAN a refused minimum lay 0.30 eV (35% of the long-range barrier) under the lowest site, in a film that had relaxed for good, with the gain that was then known added back. It wasn't kept, as its own or a neighbouring minimum's test found a still lower film, though it may not have taken all that gain.", "After those tests another refused minimum of that sort lay 0.06 eV (7% of the long-range barrier) under the lowest that is kept, in the search's r²SCAN. It didn't have the full tests, which most such minima fail.", "In relaxed HSE06 the barrier rests on a top that has only its HSE06 single point, moved as the others' were.", "At 2 of the converged sites and tops the run in relaxed HSE06 failed or moved away, so the HSE06 single point stands in, plus the others' mean change on relaxing."], "run_times": ["rough r²SCAN relaxations of a search, in our DFT code, 173 runs (162 atoms): 51 to 1,630 s each on 4 vCPUs (AMD EPYC, Intel Xeon).", "rough r²SCAN searches for saddles, from guesses or nudged elastic bands, with their descents, in our DFT code, 424 runs (161 atoms): 109 to 4,894 s each on 4 vCPUs (AMD EPYC, Intel Xeon).", "rough r²SCAN nudged elastic bands with twice the images, and their saddles and descents, in our DFT code, 2 runs (161 atoms): 934 to 1,609 s each on 8 vCPUs (AMD EPYC, Intel Xeon).", "r²SCAN relaxation and single point, in our DFT code, 7 runs (161 atoms): 187 to 665 s each on 8 vCPUs (AMD EPYC, Intel Xeon).", "single points in HSE06, DD-PBE0, HISS, with the search for lower states, in our DFT code, 10 runs (161 atoms): 38 to 65 s each on one H100.", "HSE06 relaxation and single point, in our DFT code, 7 runs (161 atoms): 21 to 35 s each on one H100.", "the whole cell's rough r²SCAN force constants, by finite differences, in our DFT code, 10 runs (161 atoms): 122 to 164 s each on one H100.", "r²SCAN saddle search and single point, in our DFT code, 3 runs (161 atoms): 170 to 1,138 s each on 8 vCPUs (AMD EPYC, Intel Xeon).", "HSE06 saddle search and single point, in our DFT code (161 atoms): 28 s on one H100.", "the molecule O₂ in each method, in our DFT code (2 atoms): 46 s on one H200."]}